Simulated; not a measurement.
{"series": "Substitutional Sn at the 1/2⟨110⟩ edge dislocation in fcc elements", "what_changes": "the host", "about": "These values are gathered from the members' own records, and the series may have further members that aren't given here. A pair of members is compared in the methods that have both. The methods disagree on it if two put it in opposite orders, each by more than any stated margin, and it's otherwise too close to tell if one is within that margin. Signs are counted likewise. A percentage is null where the mean size is within the margin. Agreement between methods doesn't show that they're right.", "quantities": [{"quantity": "the binding energy at the best place found, in eV (positive for attraction)", "methods_and_checks": ["Plane-wave PAW DFT, on periodic arrays of dislocations 1 to 4 nm apart. PBEsol relaxed the structures, or RPBE those of Fe, Co and Ni, and the other methods are single points. This kind of calculation narrowly missed its check against measurements. r²SCAN gave 9 of 13 bindings within a factor of 1.5 (median error 18%), while H in Al, N in Fe, O in Ta and Ag in Al were 36 to 70% too weak. Differences between like cases had 13 of 16 signs right, but a median error of 53%, where 50% was allowed. That covers only the hosts Al, Fe, Ni, Cu, Ag, Ta and W."], "members": [{"member": "Al"}, {"member": "Ni", "r²SCAN": 0.7}, {"member": "Rh"}, {"member": "Pd", "PBEsol": 0.2, "RPBE": 0.12}, {"member": "Ag", "PBEsol": 0.15, "r²SCAN": 0.16, "RPBE": 0.14}, {"member": "Ir"}, {"member": "Pt"}, {"member": "Au", "note": "Its record lists doubts.", "r²SCAN": 0.3}]}]}